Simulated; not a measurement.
{"series": "Adsorption of the hydrogen halides on chlorinated α-Al₂O₃(0001), with 5.1 terminal Cl and 5.1 bridging OH per nm²", "what_changes": "the halogen", "about": "These values are gathered from the members' own records, and the series may have further members that aren't given here. A pair of members is compared in the methods that have both. The methods disagree on it if two put it in opposite orders, each by more than any stated margin, and it's otherwise too close to tell if one is within that margin. Signs are counted likewise. A percentage is null where the mean size is within the margin. Agreement between methods doesn't show that they're right.", "quantities": [{"quantity": "adsorption energy, in eV", "methods_and_checks": ["Plane-wave PAW DFT, with one adsorbate in a periodic slab's cell. A learned potential proposed the poses, r²SCAN+rVV10 relaxed the best, and the other functionals took its lowest structure, which they relaxed again on metals and left as it was elsewhere, so another form may be lower in them. Each value is for the lowest structure found in which the adsorbate stays whole, counted from the clean slab and the free adsorbate, and is negative for binding. A member that reacted in every start, or in effect in its lowest structure, is missing. Reactions weren't searched for and no barrier was calculated, so a member with no remark on a lower product may be only metastable too. Members can also differ in their cell, as each one's coverage shows, and unlike surfaces in their slab's thickness and in how fully they're ended."], "members": [{"member": "HF", "note": "0.7 per nm²; hydrogen-bonded; its class is unchecked against measurements", "r²SCAN+rVV10": -0.52, "rev-vdW-DF2": -0.44, "RPBE-D3": -0.33, "HSE06-D3": -0.42, "ωB97M-V": -0.45}, {"member": "HCl", "note": "0.7 per nm²; hydrogen-bonded; its class is unchecked against measurements", "r²SCAN+rVV10": -0.19, "rev-vdW-DF2": -0.17, "RPBE-D3": -0.08, "HSE06-D3": -0.21, "ωB97M-V": -0.15}, {"member": "HBr", "note": "0.7 per nm²; hydrogen-bonded; its class is unchecked against measurements", "r²SCAN+rVV10": -0.15, "rev-vdW-DF2": -0.12, "RPBE-D3": -0.06, "HSE06-D3": -0.2, "ωB97M-V": -0.13}], "agreement": {"margin": 0.05, "all methods": {"on_each_member's_sign": {"agree": 3, "disagree": 0}, "on_each_pair's_order": {"agree": 2, "disagree": 0, "too_close_to_tell": 1}}, "rev-vdW-DF2 against r²SCAN+rVV10": {"on_each_member's_sign": {"agree": 3, "disagree": 0}, "on_each_pair's_order": {"agree": 2, "disagree": 0, "too_close_to_tell": 1}, "mean_difference": 0.0433, "mean_absolute_difference_as_percent_of_the_mean_size": 15.1, "mean_absolute_difference_in_changes_between_members_as_percent_of_their_mean_size": 16.2}, "RPBE-D3 against r²SCAN+rVV10": {"on_each_member's_sign": {"agree": 3, "disagree": 0}, "on_each_pair's_order": {"agree": 2, "disagree": 0, "too_close_to_tell": 1}, "mean_difference": 0.13, "mean_absolute_difference_as_percent_of_the_mean_size": 45.3, "mean_absolute_difference_in_changes_between_members_as_percent_of_their_mean_size": 27.0}, "HSE06-D3 against r²SCAN+rVV10": {"on_each_member's_sign": {"agree": 3, "disagree": 0}, "on_each_pair's_order": {"agree": 2, "disagree": 0, "too_close_to_tell": 1}, "mean_difference": 0.01, "mean_absolute_difference_as_percent_of_the_mean_size": 19.8, "mean_absolute_difference_in_changes_between_members_as_percent_of_their_mean_size": 40.5}, "ωB97M-V against r²SCAN+rVV10": {"on_each_member's_sign": {"agree": 3, "disagree": 0}, "on_each_pair's_order": {"agree": 2, "disagree": 0, "too_close_to_tell": 1}, "mean_difference": 0.0433, "mean_absolute_difference_as_percent_of_the_mean_size": 15.1, "mean_absolute_difference_in_changes_between_members_as_percent_of_their_mean_size": 13.5}}}]}